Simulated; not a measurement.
{"property": "nucleation of a metal on a surface: a small cluster, flat against heaped", "metal": "Ir", "atoms": 3, "substrate": "Ag(111)", "series": ["Ir clusters on Ag(111), by the number of atoms", "Clusters of 3 atoms on Ag(111), by the metal", "Clusters of 3 Ir atoms, by the substrate"], "slab": "The slab was cut from the bulk crystal, and its lowest 32 atoms are held. Its cell has 64 atoms.", "method": "Plane-wave PAW DFT, with a dipole correction, a 3×3 k-mesh and 0.15 eV of Gaussian smearing, from which the energies are extrapolated to none. r²SCAN+rVV10 (cutoff 570 eV) chose the structures. RPBE (420 eV) and PBEsol (420 eV) relaxed those again wherever they give a value, with no wider search. Each of these has its own lattice constant. In the DFT code each final energy had a search for lower electronic states with collinear spins, which doesn't try every magnetic order. There is no spin–orbit, zero-point or thermal term, and no vibrations were calculated. The free atom is in each method's lowest state, which needn't be the real atom's.", "search": "The learned potentials PET-MAD-S v1.6.0 and PET-OMat-S v1.0.0 (with D3) relaxed 200 random, grown and altered starts, and any that split or came within 4.3 Å of its periodic image was dropped. r²SCAN+rVV10 at 450 eV on a 2×2 k-mesh shifted off Γ began to relax 11 of their low structures, and went on with 4, of which 4 had the full settings. A potential also chose some of the relaxations' steps, but every structure here ends on DFT's own forces (at most 0.06 eV/Å, or 0.08 in the other relaxed methods).", "definitions": "A cluster is heaped if an atom sits on top of others, or stands over 1.2 Å above one and clearly further from the slab, so an upright one counts. Any other is called flat, and can be tilted, puckered or even three-dimensional. Either may be a saddle. One under which a bond of the slab has parted counts apart, as reacted. Reactions, alloying and defects weren't searched for. But for their difference, the energies are of the lower of flat and heaped, and a positive binding is a gain.", "known_errors": "This method missed our own marks against measurements. In r²SCAN+rVV10, dimers' binding on metals had a median error of 47% (0.09 eV; always guessing the measured median gives 34%), too strong in 6 of 14, with the right sign in 10 of 11 changes over 0.1 eV. Lone atoms' binding, nearly all on metals, had a median error of 26% (0.53 eV; always guessing the measured median gives 15%), too strong in 21 of 26, with the right sign in 48 of 62 changes over 0.1 eV. Whether the flat cluster of six is the lower gave the observed wetting in 50 of 59 pairs, and wrongly said 'wets' in 9 and 'does not wet' in 0, while guessing that metals alone are wetted gets 50. No nitride, silica or passivated face was among these. A search of twice the effort from another seed, on 25 random pairs of this sort, ended over 0.1 eV lower for 8 of 129 structures and as much higher for 1 (by at most 1.2 eV, or 11% of that one's binding against free atoms). It found 6 forms that the first hadn't, and missed 3. With a denser mesh (and a metal one layer thicker) or a wider sheet, the binding per atom of 12 clusters of four against free atoms moved by at most 0.09 eV (2%). Heaped less flat moved by at most 0.11 eV (10% of its mean size), but for one case whose new search missed the lowest heap, by 2.0 eV.", "energies_eV": {"binding per atom, against lone adatoms": {"r²SCAN+rVV10": 1.46, "RPBE": 1.4, "PBEsol": 1.57}, "binding of the last atom, against a lone adatom": {"r²SCAN+rVV10": 2.31, "RPBE": 2.17, "PBEsol": 2.52}, "energy per atom over the bulk metal": {"r²SCAN+rVV10": 2.83, "RPBE": 2.53, "PBEsol": 2.94}, "binding per atom, against free atoms": {"r²SCAN+rVV10": 4.75, "RPBE": 4.0, "PBEsol": 5.43}}, "agreement_on_the_sign": {"binding per atom, against lone adatoms": "all 3 methods agree"}, "forms_not_found": {"heaped": "Of the heaped structures that r²SCAN+rVV10 followed, 3 became flat."}, "structures_in_r²SCAN+rVV10": {"surface_cell_ang": [[11.53, 0.0], [5.77, 9.99]], "flat": {"shape": "planar", "raised_atoms": 0, "distances_between_neighbours_ang": [2.43, 2.44, 2.44], "each_atom's_nearest_in_the_slab_ang": ["Ag 2.63, Ag 2.74, Ag 2.93, Ag 2.95", "Ag 2.63, Ag 2.74, Ag 2.93, Ag 2.95", "Ag 2.63, Ag 2.74, Ag 2.93, Ag 2.95"], "heights_over_the_clean_slab's_highest_atom_but_H_ang": [1.99, 1.99, 1.99], "largest_move_of_a_slab_atom_but_H_ang": 0.36, "bader_charge_e": -0.5, "atoms'_Hirshfeld_moments_muB": [0.9, 0.9, 0.9], "moment_of_the_cell_muB": 2.6, "work_function_eV": 4.8, "binding_within_the_cluster_lifted_off_and_frozen_eV": 7.88, "binding_of_that_frozen_cluster_to_the_slab_eV": 6.36, "distance_to_its_periodic_image_ang": 9.5, "atoms_from_its_middle_ang": ["Ir 1.41 0.01 0.00", "Ir -0.69 -1.22 0.00", "Ir -0.71 1.21 0.00"], "nearest_slab_atoms_ang": ["Ag -1.54 -2.63 -2.06", "Ag 3.05 -0.01 -2.06", "Ag -1.51 2.65 -2.06", "Ag 0.00 0.00 -2.35", "Ag 1.40 -2.41 -1.68", "Ag -2.79 0.00 -1.67", "Ag 1.39 2.42 -1.67"]}}, "lone_adatom": {"binding_against_the_free_atom_eV": {"r²SCAN+rVV10": 3.28, "RPBE": 2.59, "PBEsol": 3.86}, "in_r²SCAN+rVV10": {"each_atom's_nearest_in_the_slab_ang": ["Ag 2.62, Ag 2.62, Ag 2.62"], "heights_over_the_clean_slab's_highest_atom_but_H_ang": [1.92], "largest_move_of_a_slab_atom_but_H_ang": 0.1, "bader_charge_e": -0.24, "atoms'_Hirshfeld_moments_muB": [1.7], "moment_of_the_cell_muB": 1.7, "work_function_eV": 4.49}}, "free_atom's_unpaired_electrons": {"r²SCAN+rVV10": 3.0, "RPBE": 3.0, "PBEsol": 3.0}, "bulk_metal_cohesive_energy_eV": {"r²SCAN+rVV10": 7.58, "RPBE": 6.53, "PBEsol": 8.38}, "clean_slab_in_r²SCAN+rVV10": {"work_function_eV": 4.53}, "other_runs": "Those of the lone adatom, the clean slab and the other references are in this pair's record of two atoms, and each smaller cluster's in its own.", "run_times": ["search for a cluster's structures on the learned potential PET-MAD-S v1.6.0 (67 atoms): 393 s on 8 vCPUs (AMD EPYC).", "search for a cluster's structures on the learned potential PET-OMat-S v1.0.0 (67 atoms): 177 s on 8 vCPUs (AMD EPYC).", "r²SCAN+rVV10 points of a first look at a cluster (first steps chosen on PET-MAD-S v1.6.0, corrected to them), in the DFT code, 6 runs (67 atoms): 186 to 2,139 s each on 8 vCPUs (AMD EPYC, Intel Xeon).", "r²SCAN+rVV10 points of a first look at a cluster (first steps chosen on PET-OMat-S v1.0.0, corrected to them), in the DFT code, 5 runs (67 atoms): 174 to 980 s each on 8 vCPUs (AMD EPYC, Intel Xeon).", "r²SCAN+rVV10 points that relax a cluster, with the search for lower states (first steps chosen on PET-OMat-S v1.0.0, corrected to them), in the DFT code (67 atoms): 2,214 s on 16 vCPUs (Intel Xeon).", "r²SCAN+rVV10 points that relax a cluster, with the search for lower states (first steps chosen on PET-MAD-S v1.6.0, corrected to them), in the DFT code, 3 runs (67 atoms): 1,669 to 2,534 s each on 16 vCPUs (AMD EPYC, Intel Xeon).", "RPBE points that relax a cluster, with the search for lower states (first steps chosen on PET-OMat-S v1.0.0, corrected to them), in the DFT code (67 atoms): 535 s on 16 vCPUs (AMD EPYC).", "PBEsol points that relax a cluster, with the search for lower states (first steps chosen on PET-OMat-S v1.0.0, corrected to them), in the DFT code (67 atoms): 286 s on 16 vCPUs (AMD EPYC).", "r²SCAN+rVV10 single points of a cluster lifted off its slab, with the search for lower states, in the DFT code (3 atoms): 1,822 s on 8 vCPUs (Intel Xeon)."]}